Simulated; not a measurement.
{"material": "Ia-3 Gd₂O₃(110) on P4₂/mnm MgF₂(100)", "family": "junctions of semiconductors and insulators", "design": {"substrate": "MgF2", "film": "Gd2O3", "fit": 1}, "method": "One abrupt interface between two stoichiometric slabs in vacuum, at 0 K, with the film strained to the substrate. Indices are on the axes of each space group's standard setting. Each crystal was relaxed beforehand in r²SCAN+rVV10 in VASP. The learned potential PET-MAD ranked its faces and endings, and with D3 chose the arrangement, and but for magnetic metals and some other magnets set the film's thinning and inner displacements and each slab's far face, which DFT holds as they are. r²SCAN+rVV10 in our DFT code (PAW, 480 eV, dipole correction) relaxed up to 6 Å on each side of the interface, and the same atoms of each slab alone, for up to three pairs of endings. The values are those of the pair with the highest work of separation less the cost of its two cuts, which is the potential's less what the bare slabs gain in DFT. Band edges are those of the unstrained bulk crystals in HSE06, plus any spin–orbit shift from r²SCAN in VASP, lined up by the atoms' potentials in each slab's middle, and followed to the interface along any field there.", "check_against_measurements": {"summary": "The valence offsets were compared with published measurements on 103 pairs, whatever face was measured, and the conduction offsets on 40, many of them derived from measured gaps. They were 0.91 and 0.93 eV off (root mean square). Half of the valence offsets were within 0.38 eV, but 19 missed by over 1 eV, and the worst by 3.9 eV. Sorted afterwards, those with a face that is said to be made neutral by a partly filled plane, or with a warning of a field, did no better than predicting no change, and those with a gap of over 6 eV were about 1.2 eV off. The work and the dipole are unchecked. About a fifth of the library was added after this comparison: most of its magnets, ordered alloys and semimetals, every crystal of over 24 atoms, and those with Pr, Nd or a noble gas.", "properties": {"valence offset": {"bar": "missed, with a mean error in a change of 0.92 eV, against a bar of 0.35 and 1.76 for predicting no change", "least_change_taken_as_resolved": "0.95 eV"}, "conduction offset": {"bar": "missed, with a mean error in a change of 0.70 eV, against a bar of 0.35 and 1.42 for predicting no change", "least_change_taken_as_resolved": "0.95 eV"}}}, "known_limit": "Where our DFT code holds a lanthanide's 4f shell in the core, it uses pslibrary's PAW files with an added f projector. That projector was set by agreement with VASP, so a repeat in VASP isn't wholly independent.", "warnings": ["The 4f electrons of Gd are held in the core, as for a trivalent atom, by pslibrary's PAW files with an added f projector that was set by agreement with VASP.", "Only those faces of Gd₂O₃ that have small cells were tried, so it may have one of lower energy.", "Nothing tests how far the two crystals would react in time, or whether this interface could be grown. Other faces, endings or oxygen contents can give very different values."], "caution": "Some of these results are doubtful; see the notes after them.", "substrate": {"formula": "MgF2", "space_group": "P4_2/mnm", "lattice_lengths_A": [4.586, 4.586, 3.027], "face": "(100)", "cells_in_the_ending": 1, "outer_planes_before_relaxing": "F, Mg at 0.9 Å, F at 1.8 Å, F at 2.3 Å", "on_the_relaxed_bare_face": "each element's outermost atom lies at a depth of 0.0 Å for F and 1.0 Å for Mg", "hse06_gap_eV": 9.63, "r2scan_rvv10_gap_without_spin_orbit_coupling_eV": 8.14, "spin_orbit_coupling_included": false, "bare_ionisation_energy_eV": 11.62, "bare_electron_affinity_eV": 1.98}, "film": {"formula": "Gd2O3", "space_group": "Ia-3", "lattice_lengths_A": [10.717, 10.717, 10.717], "face": "(110)", "cells_in_the_ending": 1, "outer_planes_before_relaxing": "Gd₃O₃, GdO₃ at 0.4 Å, GdO₃ at 1.9 Å, Gd₃O₂ at 2.2 Å", "on_the_relaxed_bare_face": "each element's outermost atom lies at a depth of 0.0 Å for O and 0.1 Å for Gd", "note": "The lattice lengths are the unstrained crystal's, and the bare levels the strained film's.", "hse06_gap_eV": 5.39, "r2scan_rvv10_gap_without_spin_orbit_coupling_eV": 4.34, "spin_orbit_coupling_included": true, "bare_ionisation_energy_eV": 5.77, "bare_electron_affinity_eV": 0.37}, "fit": "1 cell of Gd₂O₃(110) on 6 of MgF₂(100), with [1-11] along [001], in 83.3 Å² and 244 atoms; the film is strained by +4.8% and −2.2% in the plane and −0.8% along its normal", "values": {"valence_offset_eV": 3.83, "conduction_offset_eV": -0.41, "work_of_separation_J_per_m2": 0.98, "shortest_distance_across_A": 1.95, "interface_dipole_eV": -2.02, "alignment": "straddling (type I), with the lower conduction edge in Gd₂O₃ and the higher valence edge in Gd₂O₃"}, "standard_errors": {}, "definitions": {"valence_offset_eV": "The film's valence edge less the substrate's.", "conduction_offset_eV": "The film's conduction edge less the substrate's.", "work_of_separation_J_per_m2": "The energy to part the interface into two relaxed slabs, with the film still strained.", "shortest_distance_across_A": "The shortest distance between an atom of the substrate and one of the film.", "interface_dipole_eV": "How far joining raises the film's levels against the substrate's, from where a common vacuum level puts them."}, "search": ["the learned potential PET-MAD, with D3's dispersion, relaxed 32 placings of 2 pairs of endings, and has a work of separation of 1.01 J/m² for this one", "MgF₂ ends, before relaxing and in one cell of its face, in F, Mg at 0.9 Å, F at 1.8 Å, F at 2.3 Å", "Gd₂O₃ ends, before relaxing and in one cell of its face, in Gd₃O₃, GdO₃ at 0.4 Å, GdO₃ at 1.9 Å, Gd₃O₂ at 2.2 Å", "the potential has no spin, and was given Y in place of Gd"], "other_endings": ["in the same DFT with Gd₂O₃ ending in GdO₃, Gd₃O₂ at 0.4 Å, O at 0.6 Å, Gd₃O₃ at 2.1 Å, which ranks 0.25 J/m² behind: valence offset +4.10 eV, conduction offset −0.13 eV, dipole −1.55 eV and work of separation 0.71 J/m², with a bare ionisation energy of 5.97 eV for Gd₂O₃ and O–Mg nearest across (its joined cell's furthest atom, of Mg, moved 0.67 Å)"], "bonding": "shortest distance across 1.95 Å (O–Mg, the film's atom first); contacts within 1.17 times their covalent radii and 0.7 Å of both atoms' shortest: O–Mg 3.6 per nm² at 1.95–2.00 Å, Gd–F 7.2 per nm² at 2.29–2.74 Å", "structure": {"cell_A": [[-9.08, 0.0, 0.0], [-3.027, -9.173, 0.0], [0.0, 0.0, 50.4]], "symbols": "F Mg F F Mg F F Mg F F Mg F F Mg F F Mg F F Mg F F Mg F F Mg F F Mg F F Mg F F Mg F F Mg F F Mg F F Mg F F Mg F F Mg F F Mg F F Mg F F Mg F F Mg F F Mg F F Mg F F Mg F F Mg F F Mg F F Mg F F Mg F F Mg F F Mg F F Mg F F Mg F F Mg F F Mg F F Mg F F Mg F F Mg F F Mg F F Mg F F Mg F F Mg F F Mg F F Mg F F Mg F F Mg F F Mg F F Mg F F Mg F O Gd O O Gd Gd O O Gd O Gd O O O Gd Gd O O O Gd O Gd O O Gd Gd O O Gd O Gd O O O Gd Gd O O O Gd O Gd O O Gd Gd O O Gd O Gd O O O Gd Gd O O O Gd O Gd O O Gd Gd O O Gd O Gd O O O Gd Gd O O O Gd O Gd O O Gd Gd O O Gd O Gd O O O Gd Gd O O O Gd", "substrate_atoms": 144, "positions_from_the_learned_potential_A": [[-9.08, -2.95, 6.95], [-7.57, -2.35, 7.93], [-9.08, -1.28, 8.78], [-7.57, -3.63, 9.39], [-9.08, -4.58, 10.27], [-7.57, -0.93, 11.16], [-9.08, -3.21, 11.68], [-7.57, -2.29, 12.58], [-9.08, -1.39, 13.48], [-7.57, -3.68, 13.96], [-9.08, -4.59, 14.87], [-7.57, -0.9, 15.77], [-9.08, -3.2, 16.26], [-7.57, -2.29, 17.16], [-9.08, -1.39, 18.07], [-7.57, -3.68, 18.55], [-9.08, -4.59, 19.46], [-7.56, -0.93, 20.35], [-9.09, -3.29, 20.95], [-7.54, -2.23, 21.76], [-9.16, -1.36, 22.49], [-7.6, -3.45, 23.28], [-8.99, -4.62, 24.07], [-7.86, -1.0, 24.67], [-6.05, -2.95, 6.95], [-4.54, -2.35, 7.93], [-6.05, -1.28, 8.78], [-4.54, -3.63, 9.39], [-6.05, -4.58, 10.27], [-4.54, -0.93, 11.16], [-6.05, -3.21, 11.68], [-4.54, -2.29, 12.58], [-6.05, -1.39, 13.48], [-4.54, -3.68, 13.96], [-6.05, -4.59, 14.87], [-4.54, -0.9, 15.77], [-6.05, -3.2, 16.26], [-4.54, -2.29, 17.16], [-6.05, -1.39, 18.07], [-4.54, -3.68, 18.55], [-6.05, -4.59, 19.46], [-4.55, -0.93, 20.37], [-6.02, -3.25, 21.0], [-4.48, -2.18, 21.9], [-6.03, -1.24, 22.74], [-4.55, -3.39, 23.43], [-6.02, -4.53, 23.65], [-3.91, -0.7, 25.13], [-9.08, -7.53, 6.95], [-7.57, -6.94, 7.93], [-9.08, -5.86, 8.78], [-7.57, -8.22, 9.39], [-9.08, -9.17, 10.27], [-7.57, -5.51, 11.16], [-9.08, -7.8, 11.68], [-7.57, -6.88, 12.58], [-9.08, -5.97, 13.48], [-7.57, -8.27, 13.96], [-6.05, 0.0, 14.87], [-7.57, -5.49, 15.77], [-9.08, -7.78, 16.26], [-7.57, -6.88, 17.16], [-9.08, -5.97, 18.07], [-7.57, -8.27, 18.55], [-6.05, 0.0, 19.46], [-7.58, -5.54, 20.32], [-9.1, -7.85, 20.92], [-7.59, -6.94, 21.78], [-9.08, -5.82, 22.53], [-7.63, -8.01, 23.52], [-5.99, -0.1, 24.42], [-7.4, -5.54, 24.58], [-3.03, -2.95, 6.95], [-1.51, -2.35, 7.93], [-3.03, -1.28, 8.78], [-1.51, -3.63, 9.39], [-3.03, -4.58, 10.27], [-1.51, -0.93, 11.16], [-3.03, -3.21, 11.68], [-1.51, -2.29, 12.58], [-3.03, -1.39, 13.48], [-1.51, -3.68, 13.96], [-3.03, -4.59, 14.87], [-1.51, -0.9, 15.77], [-3.03, -3.2, 16.26], [-1.51, -2.29, 17.16], [-3.03, -1.39, 18.07], [-1.51, -3.68, 18.55], [-3.03, -4.59, 19.46], [-1.51, -0.96, 20.31], [-3.06, -3.29, 20.94], [-1.57, -2.34, 21.74], [-2.91, -1.35, 22.66], [-1.59, -3.67, 23.8], [-2.79, -5.13, 24.65], [-4.21, -9.07, 25.29], [-6.05, -7.53, 6.95], [-4.54, -6.94, 7.93], [-6.05, -5.86, 8.78], [-4.54, -8.22, 9.39], [-6.05, -9.17, 10.27], [-4.54, -5.51, 11.16], [-6.05, -7.8, 11.68], [-4.54, -6.88, 12.58], [-6.05, -5.97, 13.48], [-4.54, -8.27, 13.96], [-3.03, 0.0, 14.87], [-4.54, -5.49, 15.77], [-6.05, -7.78, 16.26], [-4.54, -6.88, 17.16], [-6.05, -5.97, 18.07], [-4.54, -8.27, 18.55], [-3.03, 0.0, 19.46], [-4.51, -5.53, 20.3], [-6.06, -7.84, 20.88], [-4.52, -6.84, 21.68], [-6.05, -5.88, 22.37], [-4.67, -8.02, 23.2], [-5.99, -8.18, 24.75], [-4.73, -5.56, 24.7], [-3.03, -7.53, 6.95], [-10.59, -6.94, 7.93], [-3.03, -5.86, 8.78], [-10.59, -8.22, 9.39], [-3.03, -9.17, 10.27], [-10.59, -5.51, 11.16], [-3.03, -7.8, 11.68], [-10.59, -6.88, 12.58], [-3.03, -5.97, 13.48], [-10.59, -8.27, 13.96], [0.0, 0.0, 14.87], [-10.59, -5.49, 15.77], [-3.03, -7.78, 16.26], [-10.59, -6.88, 17.16], [-3.03, -5.97, 18.07], [-10.59, -8.27, 18.55], [0.0, 0.0, 19.46], [-10.62, -5.53, 20.35], [-3.01, -7.86, 20.96], [-10.57, -6.85, 21.79], [-2.97, -5.96, 22.78], [-10.58, -8.1, 23.31], [-3.12, -9.1, 23.67], [-10.06, -5.85, 25.13], [-7.78, -7.86, 43.45], [-2.81, -5.88, 43.26], [-4.97, -5.65, 43.39], [-7.41, -1.5, 43.21], [-5.63, -7.85, 43.06], [-8.6, -3.31, 43.07], [-9.74, -5.27, 43.22], [-3.08, -0.86, 42.79], [-5.34, -0.72, 42.91], [-3.29, -7.91, 42.85], [-8.51, -6.58, 41.79], [-9.65, -2.24, 41.58], [-3.09, -4.65, 41.52], [-7.61, -4.34, 41.49], [-5.4, -4.74, 41.41], [-8.44, -0.24, 41.5], [-5.07, -2.43, 41.28], [-6.32, -6.96, 41.2], [-9.29, -8.77, 41.23], [-2.8, -2.31, 41.17], [-3.19, -7.9, 39.87], [-8.82, -3.48, 39.73], [-9.4, -5.83, 39.79], [-3.32, -0.7, 39.63], [-5.6, -1.04, 39.54], [-2.56, -5.63, 39.52], [-7.89, -1.38, 39.45], [-4.79, -5.41, 39.31], [-5.4, -7.78, 39.32], [-1.91, -3.35, 39.22], [-11.43, -8.88, 37.95], [-4.92, -2.48, 37.9], [-7.93, -4.23, 37.86], [-9.11, -8.83, 37.78], [-8.8, -6.48, 37.7], [-2.72, -1.87, 37.72], [-6.61, -6.9, 37.64], [-11.12, -6.59, 37.54], [-4.57, -9.03, 37.55], [-5.74, -4.62, 37.48], [-1.79, -3.24, 36.16], [-5.78, -1.22, 36.09], [-8.09, -1.04, 36.08], [-4.56, -5.77, 35.91], [-8.6, -3.33, 35.84], [-5.58, -7.92, 35.84], [-3.57, -0.89, 35.77], [-9.12, -5.63, 35.59], [-2.36, -5.44, 35.59], [-6.34, -3.42, 35.51], [-2.39, -2.04, 34.19], [-6.6, -6.8, 34.12], [-6.1, -0.08, 34.13], [-4.56, -8.93, 34.03], [-8.42, -0.19, 33.97], [-5.42, -4.8, 33.95], [-11.13, -7.01, 33.9], [-9.29, -2.43, 33.81], [-3.22, -4.19, 33.77], [-8.81, -6.96, 33.72], [-6.23, -3.29, 32.39], [-5.76, -8.07, 32.31], [-3.34, -1.27, 32.29], [-9.35, -5.3, 32.2], [-2.55, -5.63, 32.08], [-5.58, -1.04, 32.08], [-4.84, -5.95, 31.96], [-7.82, -0.81, 31.86], [-8.43, -3.18, 31.85], [-7.96, -7.96, 31.76], [-5.38, -4.27, 30.47], [-11.0, -7.06, 30.43], [-4.9, -8.83, 30.4], [-3.04, -4.23, 30.28], [-2.74, -1.9, 30.23], [-8.76, -6.44, 30.25], [-9.64, -2.3, 30.22], [-5.05, -1.98, 30.08], [-7.58, -4.47, 30.12], [-8.79, -0.04, 30.06], [-7.85, -7.79, 28.68], [-2.73, -5.84, 28.6], [-5.02, -5.71, 28.72], [-7.6, -1.22, 28.51], [-5.59, -7.96, 28.38], [-8.68, -3.42, 28.35], [-9.66, -5.52, 28.36], [-3.1, -1.0, 28.14], [-5.41, -0.89, 28.1], [-3.3, -8.02, 28.04], [-8.41, -6.63, 26.8], [-9.79, -2.22, 26.86], [-3.07, -4.58, 26.56], [-7.54, -4.55, 26.94], [-5.44, -4.82, 26.78], [-8.51, -0.39, 26.74], [-5.06, -2.65, 26.89], [-6.24, -7.18, 26.41], [-9.38, -8.71, 26.31], [-2.87, -2.34, 26.41]], "relaxed_positions_A": [[-9.08, -2.95, 6.95], [-7.57, -2.35, 7.93], [-9.08, -1.28, 8.78], [-7.57, -3.63, 9.39], [-9.08, -4.58, 10.27], [-7.57, -0.93, 11.16], [-9.08, -3.21, 11.68], [-7.57, -2.29, 12.58], [-9.08, -1.39, 13.48], [-7.57, -3.68, 13.96], [-9.08, -4.59, 14.87], [-7.57, -0.9, 15.77], [-9.08, -3.2, 16.26], [-7.57, -2.29, 17.16], [-9.08, -1.39, 18.07], [-7.57, -3.68, 18.55], [-9.08, -4.59, 19.46], [-7.55, -0.93, 20.33], [-9.07, -3.29, 20.94], [-7.53, -2.22, 21.77], [-9.15, -1.34, 22.46], [-7.58, -3.45, 23.28], [-8.95, -4.6, 24.1], [-7.88, -0.99, 24.64], [-6.05, -2.95, 6.95], [-4.54, -2.35, 7.93], [-6.05, -1.28, 8.78], [-4.54, -3.63, 9.39], [-6.05, -4.58, 10.27], [-4.54, -0.93, 11.16], [-6.05, -3.21, 11.68], [-4.54, -2.29, 12.58], [-6.05, -1.39, 13.48], [-4.54, -3.68, 13.96], [-6.05, -4.59, 14.87], [-4.54, -0.9, 15.77], [-6.05, -3.2, 16.26], [-4.54, -2.29, 17.16], [-6.05, -1.39, 18.07], [-4.54, -3.68, 18.55], [-6.05, -4.59, 19.46], [-4.55, -0.92, 20.37], [-6.01, -3.24, 21.0], [-4.46, -2.16, 21.91], [-6.03, -1.24, 22.74], [-4.52, -3.39, 23.44], [-6.0, -4.54, 23.64], [-4.0, -0.66, 25.1], [-9.08, -7.53, 6.95], [-7.57, -6.94, 7.93], [-9.08, -5.86, 8.78], [-7.57, -8.22, 9.39], [-9.08, -9.17, 10.27], [-7.57, -5.51, 11.16], [-9.08, -7.8, 11.68], [-7.57, -6.88, 12.58], [-9.08, -5.97, 13.48], [-7.57, -8.27, 13.96], [-6.05, 0.0, 14.87], [-7.57, -5.49, 15.77], [-9.08, -7.78, 16.26], [-7.57, -6.88, 17.16], [-9.08, -5.97, 18.07], [-7.57, -8.27, 18.55], [-6.05, 0.0, 19.46], [-7.58, -5.55, 20.3], [-9.1, -7.84, 20.92], [-7.59, -6.92, 21.78], [-9.07, -5.8, 22.53], [-7.65, -8.0, 23.49], [-5.99, -0.12, 24.44], [-7.36, -5.57, 24.55], [-3.03, -2.95, 6.95], [-1.51, -2.35, 7.93], [-3.03, -1.28, 8.78], [-1.51, -3.63, 9.39], [-3.03, -4.58, 10.27], [-1.51, -0.93, 11.16], [-3.03, -3.21, 11.68], [-1.51, -2.29, 12.58], [-3.03, -1.39, 13.48], [-1.51, -3.68, 13.96], [-3.03, -4.59, 14.87], [-1.51, -0.9, 15.77], [-3.03, -3.2, 16.26], [-1.51, -2.29, 17.16], [-3.03, -1.39, 18.07], [-1.51, -3.68, 18.55], [-3.03, -4.59, 19.46], [-1.51, -0.98, 20.3], [-3.06, -3.29, 20.94], [-1.56, -2.37, 21.78], [-2.89, -1.35, 22.66], [-1.54, -3.66, 23.69], [-2.79, -5.1, 24.61], [-4.29, -9.12, 25.27], [-6.05, -7.53, 6.95], [-4.54, -6.94, 7.93], [-6.05, -5.86, 8.78], [-4.54, -8.22, 9.39], [-6.05, -9.17, 10.27], [-4.54, -5.51, 11.16], [-6.05, -7.8, 11.68], [-4.54, -6.88, 12.58], [-6.05, -5.97, 13.48], [-4.54, -8.27, 13.96], [-3.03, 0.0, 14.87], [-4.54, -5.49, 15.77], [-6.05, -7.78, 16.26], [-4.54, -6.88, 17.16], [-6.05, -5.97, 18.07], [-4.54, -8.27, 18.55], [-3.03, 0.0, 19.46], [-4.51, -5.54, 20.27], [-6.07, -7.84, 20.87], [-4.52, -6.84, 21.68], [-6.04, -5.85, 22.33], [-4.68, -8.0, 23.2], [-6.02, -8.16, 24.74], [-4.72, -5.6, 24.67], [-3.03, -7.53, 6.95], [-10.59, -6.94, 7.93], [-3.03, -5.86, 8.78], [-10.59, -8.22, 9.39], [-3.03, -9.17, 10.27], [-10.59, -5.51, 11.16], [-3.03, -7.8, 11.68], [-10.59, -6.88, 12.58], [-3.03, -5.97, 13.48], [-10.59, -8.27, 13.96], [0.0, 0.0, 14.87], [-10.59, -5.49, 15.77], [-3.03, -7.78, 16.26], [-10.59, -6.88, 17.16], [-3.03, -5.97, 18.07], [-10.59, -8.27, 18.55], [0.0, 0.0, 19.46], [-10.61, -5.53, 20.34], [-3.0, -7.85, 20.95], [-10.57, -6.83, 21.81], [-2.98, -5.92, 22.74], [-10.62, -8.09, 23.31], [-3.15, -9.1, 23.67], [-10.07, -5.83, 25.1], [-7.82, -7.86, 43.57], [-2.85, -5.88, 43.38], [-5.01, -5.65, 43.51], [-7.44, -1.5, 43.33], [-5.67, -7.85, 43.18], [-8.63, -3.31, 43.18], [-9.77, -5.27, 43.34], [-3.12, -0.86, 42.91], [-5.38, -0.72, 43.02], [-3.32, -7.91, 42.97], [-8.54, -6.58, 41.91], [-9.68, -2.24, 41.7], [-3.13, -4.65, 41.64], [-7.65, -4.34, 41.61], [-5.44, -4.73, 41.52], [-8.47, -0.24, 41.62], [-5.1, -2.43, 41.4], [-6.35, -6.96, 41.31], [-9.33, -8.76, 41.35], [-2.84, -2.31, 41.29], [-3.22, -7.9, 39.99], [-8.86, -3.48, 39.85], [-9.44, -5.83, 39.91], [-3.36, -0.69, 39.75], [-5.63, -1.04, 39.65], [-2.59, -5.63, 39.64], [-7.92, -1.38, 39.57], [-4.82, -5.41, 39.43], [-5.43, -7.77, 39.44], [-1.94, -3.35, 39.34], [-11.46, -8.88, 38.07], [-4.95, -2.48, 38.02], [-7.96, -4.23, 37.98], [-9.14, -8.83, 37.9], [-8.83, -6.48, 37.82], [-2.75, -1.86, 37.84], [-6.64, -6.9, 37.76], [-11.15, -6.59, 37.66], [-4.6, -9.03, 37.67], [-5.77, -4.62, 37.6], [-1.83, -3.24, 36.28], [-5.81, -1.22, 36.2], [-8.12, -1.04, 36.2], [-4.6, -5.77, 36.03], [-8.64, -3.33, 35.95], [-5.62, -7.91, 35.96], [-3.6, -0.89, 35.88], [-9.16, -5.62, 35.71], [-2.39, -5.44, 35.7], [-6.37, -3.42, 35.63], [-2.42, -2.03, 34.31], [-6.63, -6.8, 34.24], [-6.13, -0.08, 34.25], [-4.59, -8.93, 34.15], [-8.45, -0.19, 34.09], [-5.45, -4.79, 34.06], [-11.16, -7.01, 34.01], [-9.32, -2.43, 33.93], [-3.25, -4.19, 33.89], [-8.85, -6.95, 33.84], [-6.26, -3.29, 32.51], [-5.79, -8.07, 32.43], [-3.37, -1.27, 32.41], [-9.39, -5.3, 32.32], [-2.59, -5.62, 32.2], [-5.61, -1.04, 32.2], [-4.87, -5.95, 32.08], [-7.86, -0.81, 31.98], [-8.47, -3.18, 31.97], [-8.0, -7.95, 31.88], [-5.42, -4.27, 30.56], [-11.03, -7.05, 30.49], [-4.94, -8.83, 30.47], [-3.06, -4.24, 30.34], [-2.77, -1.9, 30.31], [-8.79, -6.45, 30.34], [-9.66, -2.3, 30.29], [-5.11, -1.98, 30.15], [-7.62, -4.48, 30.19], [-8.81, -0.05, 30.13], [-7.9, -7.8, 28.72], [-2.76, -5.82, 28.65], [-5.08, -5.69, 28.74], [-7.65, -1.23, 28.55], [-5.63, -7.95, 28.44], [-8.72, -3.42, 28.4], [-9.68, -5.53, 28.4], [-3.12, -1.03, 28.18], [-5.45, -0.89, 28.15], [-3.33, -8.0, 28.08], [-8.47, -6.64, 26.81], [-9.82, -2.22, 26.87], [-3.08, -4.56, 26.52], [-7.61, -4.53, 26.88], [-5.48, -4.84, 26.76], [-8.54, -0.38, 26.75], [-5.1, -2.64, 26.88], [-6.28, -7.19, 26.41], [-9.42, -8.72, 26.31], [-2.9, -2.3, 26.38]], "largest_force_eV_per_A": 0.014}, "notes_on_the_results": {"warnings": ["The joined cell has rearranged, moving an atom of Mg in MgF₂ by 1.2 Å, and another search could end elsewhere."]}, "run_times": ["structure search with the learned potential PET-MAD and D3 (244 atoms): 420 s on 16 vCPUs (Intel Xeon).", "r²SCAN+rVV10 potentials and edges of a bulk crystal in our DFT code (6 atoms): 3 s on 16 vCPUs (AMD EPYC).", "HSE06 band edges of a bulk crystal in our DFT code (6 atoms): 5 s on 16 vCPUs (Intel Xeon).", "r²SCAN+rVV10 potentials and edges of a bulk crystal in our DFT code (40 atoms): 15 s on 16 vCPUs (AMD EPYC).", "HSE06 band edges of a bulk crystal in our DFT code (40 atoms): 206 s on 60 vCPUs (AMD EPYC).", "r²SCAN+rVV10 relaxation of a slab in our DFT code, 4 runs (100 to 244 atoms): 183 to 3,648 s each on 16 vCPUs (AMD EPYC, Intel Xeon).", "r²SCAN+rVV10 single point of a slab in our DFT code, 4 runs (100 to 244 atoms): 99 to 2,430 s each on 16 vCPUs (AMD EPYC).", "r²SCAN+rVV10 relaxation of a slab in our DFT code (144 atoms): 136 s on 16 vCPUs (AMD EPYC).", "r²SCAN+rVV10 single point of a slab in our DFT code (144 atoms): 59 s on 16 vCPUs (AMD EPYC)."]}